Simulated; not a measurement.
{"series": "Pairs of N on a site of O with a defect on a site of Zn in crystalline InGaZnO4 with Ga and Zn ordered, at the charge 0", "what_changes": "the partner", "about": "These values are gathered from the members' own records, and the series may have further members that aren't given here. A pair of members is compared in the methods that have both. The methods disagree on it if two put it in opposite orders, each by more than any stated margin, and it's otherwise too close to tell if one is within that margin. Signs are counted likewise. A percentage is null where the mean size is within the margin. Agreement between methods doesn't show that they're right.", "quantities": [{"quantity": "the relaxation volume, in Å³", "methods_and_checks": ["Plane-wave PAW DFT, from supercells' stresses, with each method on its own lattice. Against measurements, and as a share of their mean size, HSE06 missed the volumes of 12 dopants in Si, Ge, GaAs and diamond by 20% on average, the pressure shifts of 16 levels in Si, Ge, GaAs and InP by 19%, and the traceless dipoles of 6 defects in Si and diamond by 26%, with every clear sign right. Most of those levels' shifts are largely the band's own. No other host was checked, and so no oxide or nitride."], "members": [{"member": "Al on a site of Zn", "HSE06": -4.5, "DD-r²SCAN": -3.9, "r²SCAN": -4.0}, {"member": "Ga on a site of Zn", "HSE06": -0.9, "DD-r²SCAN": -0.7, "r²SCAN": -0.6}], "agreement": {"margin": 0.7, "all methods": {"on_each_member's_sign": {"agree": 1, "disagree": 0, "too_close_to_tell": 1}, "on_each_pair's_order": {"agree": 1, "disagree": 0}}, "DD-r²SCAN against HSE06": {"on_each_member's_sign": {"agree": 1, "disagree": 0, "too_close_to_tell": 1}, "on_each_pair's_order": {"agree": 1, "disagree": 0}, "mean_difference": 0.4, "mean_absolute_difference_as_percent_of_the_mean_size": 14.8, "mean_absolute_difference_in_changes_between_members_as_percent_of_their_mean_size": 11.1}, "r²SCAN against HSE06": {"on_each_member's_sign": {"agree": 1, "disagree": 0, "too_close_to_tell": 1}, "on_each_pair's_order": {"agree": 1, "disagree": 0}, "mean_difference": 0.4, "mean_absolute_difference_as_percent_of_the_mean_size": 14.8, "mean_absolute_difference_in_changes_between_members_as_percent_of_their_mean_size": 5.6}}}]}